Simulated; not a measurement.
{"series": "Adsorption of HfCl4 on wurtzite ZnO(10-10)", "what_changes": "how the surface is ended", "about": "These values are gathered from the members' own records, and the series may have further members that aren't given here. A pair of members is compared in the methods that have both. The methods disagree on it if two put it in opposite orders, each by more than any stated margin, and it's otherwise too close to tell if one is within that margin. Signs are counted likewise. A percentage is null where the mean size is within the margin. Agreement between methods doesn't show that they're right.", "quantities": [{"quantity": "adsorption energy, in eV", "methods_and_checks": ["Plane-wave PAW DFT, with one adsorbate in a periodic slab's cell. A learned potential proposed the poses, r²SCAN+rVV10 relaxed the best, and the other functionals took its lowest structure, which they relaxed again on metals and left as it was elsewhere, so another form may be lower in them. Each value is for the lowest structure found in which the adsorbate stays whole, counted from the clean slab and the free adsorbate, and is negative for binding. A member that reacted in every start, or in effect in its lowest structure, is missing. Reactions weren't searched for and no barrier was calculated, so a member with no remark on a lower product may be only metastable too. Members can also differ in their cell, as each one's coverage shows, and unlike surfaces in their slab's thickness and in how fully they're ended."], "members": [{"member": "bare wurtzite ZnO(10-10)", "note": "0.7 per nm²; Hf bonded to the surface's O at 2.02 Å; its class is unchecked against measurements", "r²SCAN+rVV10": -4.05, "rev-vdW-DF2": -3.44, "RPBE-D3": -3.36, "HSE06-D3": -4.24, "ωB97M-V": -4.22}, {"member": "fluorinated wurtzite ZnO(10-10), with 11.9 F per nm²", "note": "0.7 per nm²; Hf bonded to the surface's O at 2.08 Å, with 2 Zn–F bonds of the slab opened; counted from a metastable form of the clean slab; the search also met a lower product of a reaction, at -3.17 eV in r²SCAN+rVV10; its class is unchecked against measurements", "r²SCAN+rVV10": -2.5, "rev-vdW-DF2": -1.54, "RPBE-D3": -0.88, "HSE06-D3": -2.16, "ωB97M-V": -2.48}, {"member": "hydroxylated wurtzite ZnO(10-10), with 3.0 terminal OH, 3.0 bridging OH and 3.0 H₂O per nm²", "note": "0.7 per nm²; Hf bonded to the surface's O at 2.08 Å, hydrogen-bonded, with 1 O–H bond of the slab opened; its class is unchecked against measurements", "r²SCAN+rVV10": -2.37, "rev-vdW-DF2": -1.7, "RPBE-D3": -1.7, "HSE06-D3": -2.34, "ωB97M-V": -2.52}], "agreement": {"margin": 0.05, "all methods": {"on_each_member's_sign": {"agree": 3, "disagree": 0}, "on_each_pair's_order": {"agree": 2, "disagree": 1}}, "rev-vdW-DF2 against r²SCAN+rVV10": {"on_each_member's_sign": {"agree": 3, "disagree": 0}, "on_each_pair's_order": {"agree": 2, "disagree": 1}, "mean_difference": 0.747, "mean_absolute_difference_as_percent_of_the_mean_size": 25.1, "mean_absolute_difference_in_changes_between_members_as_percent_of_their_mean_size": 20.8}, "RPBE-D3 against r²SCAN+rVV10": {"on_each_member's_sign": {"agree": 3, "disagree": 0}, "on_each_pair's_order": {"agree": 2, "disagree": 1}, "mean_difference": 0.993, "mean_absolute_difference_as_percent_of_the_mean_size": 33.4, "mean_absolute_difference_in_changes_between_members_as_percent_of_their_mean_size": 56.5}, "HSE06-D3 against r²SCAN+rVV10": {"on_each_member's_sign": {"agree": 3, "disagree": 0}, "on_each_pair's_order": {"agree": 2, "disagree": 1}, "mean_difference": 0.06, "mean_absolute_difference_as_percent_of_the_mean_size": 6.3, "mean_absolute_difference_in_changes_between_members_as_percent_of_their_mean_size": 31.5}, "ωB97M-V against r²SCAN+rVV10": {"on_each_member's_sign": {"agree": 3, "disagree": 0}, "on_each_pair's_order": {"agree": 2, "disagree": 0, "too_close_to_tell": 1}, "mean_difference": -0.1, "mean_absolute_difference_as_percent_of_the_mean_size": 3.8, "mean_absolute_difference_in_changes_between_members_as_percent_of_their_mean_size": 11.3}}}]}